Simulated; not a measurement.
{"material": "Pnma Sb₂Se₃(101) on P-3m1 CaZn₂As₂(10-11)", "family": "junctions of semiconductors and insulators", "design": {"substrate": "CaZn2As2", "film": "Sb2Se3", "fit": 1}, "method": "One abrupt interface between two stoichiometric slabs in vacuum, at 0 K, with the film strained to the substrate. Indices are on the axes of each space group's standard setting. Each crystal was relaxed beforehand in r²SCAN+rVV10 in VASP. The learned potential PET-MAD ranked its faces and endings, and with D3 chose the arrangement, and but for magnetic metals and some other magnets set the film's thinning and inner displacements and each slab's far face, which DFT holds as they are. r²SCAN+rVV10 in our DFT code (PAW, 480 eV, dipole correction) relaxed up to 6 Å on each side of the interface, and the same atoms of each slab alone, for up to three pairs of endings. The values are those of the pair with the highest work of separation less the cost of its two cuts, which is the potential's less what the bare slabs gain in DFT. Band edges are those of the unstrained bulk crystals in HSE06, plus any spin–orbit shift from r²SCAN in VASP, lined up by the atoms' potentials in each slab's middle, and followed to the interface along any field there.", "check_against_measurements": {"summary": "The valence offsets were compared with published measurements on 103 pairs, whatever face was measured, and the conduction offsets on 40, many of them derived from measured gaps. They were 0.91 and 0.93 eV off (root mean square). Half of the valence offsets were within 0.38 eV, but 19 missed by over 1 eV, and the worst by 3.9 eV. Sorted afterwards, those with a face that is said to be made neutral by a partly filled plane, or with a warning of a field, did no better than predicting no change, and those with a gap of over 6 eV were about 1.2 eV off. The work and the dipole are unchecked. About a fifth of the library was added after this comparison: most of its magnets, ordered alloys and semimetals, every crystal of over 24 atoms, and those with Pr, Nd or a noble gas.", "properties": {"valence offset": {"bar": "missed, with a mean error in a change of 0.92 eV, against a bar of 0.35 and 1.76 for predicting no change", "least_change_taken_as_resolved": "0.95 eV"}, "conduction offset": {"bar": "missed, with a mean error in a change of 0.70 eV, against a bar of 0.35 and 1.42 for predicting no change", "least_change_taken_as_resolved": "0.95 eV"}}}, "warnings": ["Nothing tests how far the two crystals would react in time, or whether this interface could be grown. Other faces, endings or oxygen contents can give very different values."], "caution": "Some of these results are doubtful; see the notes after them.", "substrate": {"formula": "CaZn2As2", "space_group": "P-3m1", "lattice_lengths_A": [4.134, 4.134, 6.963], "face": "(10-11)", "cells_in_the_ending": 1, "outer_planes_before_relaxing": "Zn, CaAs at 0.8 Å, As at 1.2 Å, Zn at 1.9 Å", "on_the_relaxed_bare_face": "each element's outermost atom lies at a depth of 0.0 Å for Zn, 0.1 Å for As and 0.4 Å for Ca", "hse06_gap_eV": 1.21, "r2scan_rvv10_gap_without_spin_orbit_coupling_eV": 0.89, "spin_orbit_coupling_included": true, "bare_ionisation_energy_eV": 4.0, "bare_electron_affinity_eV": 2.79}, "film": {"formula": "Sb2Se3", "space_group": "Pnma", "lattice_lengths_A": [11.993, 3.991, 11.636], "face": "(101)", "cells_in_the_ending": 1, "outer_planes_before_relaxing": "Se, Se at 1.4 Å, Sb at 1.8 Å, SbSe at 2.2 Å", "on_the_relaxed_bare_face": "each element's outermost atom lies at a depth of 0.0 Å for Se and 1.7 Å for Sb", "note": "The lattice lengths are the unstrained crystal's, and the bare levels the strained film's.", "hse06_gap_eV": 1.34, "r2scan_rvv10_gap_without_spin_orbit_coupling_eV": 1.12, "spin_orbit_coupling_included": true, "bare_ionisation_energy_eV": 5.9, "bare_electron_affinity_eV": 4.56}, "fit": "2 cells of Sb₂Se₃(101) on 4 of CaZn₂As₂(10-11), with [010] along [2-1-1-3], in 129.4 Å² and 260 atoms; the film is strained by +1.5% and −4.4% in the plane and +0.7% along its normal", "values": {"valence_offset_eV": -1.37, "conduction_offset_eV": -1.24, "work_of_separation_J_per_m2": 0.45, "shortest_distance_across_A": 2.52, "interface_dipole_eV": 0.53, "alignment": "a broken gap (type III), with the lower conduction edge in Sb₂Se₃ and the higher valence edge in CaZn₂As₂"}, "standard_errors": {"valence_offset_eV": 0.2, "conduction_offset_eV": 0.2, "interface_dipole_eV": 0.2}, "definitions": {"valence_offset_eV": "The film's valence edge less the substrate's.", "conduction_offset_eV": "The film's conduction edge less the substrate's.", "work_of_separation_J_per_m2": "The energy to part the interface into two relaxed slabs, with the film still strained.", "shortest_distance_across_A": "The shortest distance between an atom of the substrate and one of the film.", "interface_dipole_eV": "How far joining raises the film's levels against the substrate's, from where a common vacuum level puts them.", "standard_errors": "Rough allowances for tied endings, a field in a slab, charge in r²SCAN's bands or a semimetal's gap on the k-mesh. They aren't statistical, and leave out the method's own error."}, "search": ["the learned potential PET-MAD, with D3's dispersion, relaxed 32 placings, and has a work of separation of 0.58 J/m² for this one", "CaZn₂As₂ ends, before relaxing and in one cell of its face, in Zn, CaAs at 0.8 Å, As at 1.2 Å, Zn at 1.9 Å", "Sb₂Se₃ ends, before relaxing and in one cell of its face, in Se, Se at 1.4 Å, Sb at 1.8 Å, SbSe at 2.2 Å"], "other_endings": [], "bonding": "shortest distance across 2.52 Å (Se–Zn, the film's atom first); contacts within 1.17 times their covalent radii and 0.7 Å of both atoms' shortest: Se–Zn 2.3 per nm² at 2.52–2.66 Å, Se–Ca 2.3 per nm² at 2.95–3.14 Å", "structure": {"cell_A": [[2.067, 7.829, 0.0], [-14.468, 7.829, 0.0], [0.0, 0.0, 61.44]], "symbols": "Zn As Ca As Zn Zn As Ca As Zn Zn As Ca As Zn Zn As Ca As Zn Zn As Ca As Zn Zn As Ca As Zn Zn As Ca As Zn Zn As Ca As Zn Zn As Ca As Zn Zn As Ca As Zn Zn As Ca As Zn Zn As Ca As Zn Zn As Ca As Zn Zn As Ca As Zn Zn As Ca As Zn Zn As Ca As Zn Zn As Ca As Zn Zn As Ca As Zn Zn As Ca As Zn Zn As Ca As Zn Zn As Ca As Zn Zn As Ca As Zn Zn As Ca As Zn Zn As Ca As Zn Zn As Ca As Zn Zn As Ca As Zn Zn As Ca As Zn Zn As Ca As Zn Se Se Sb Se Sb Sb Se Sb Se Se Se Se Sb Se Sb Sb Se Sb Se Se Se Se Sb Se Sb Sb Se Sb Se Se Se Se Sb Se Sb Sb Se Sb Se Se Se Se Sb Se Sb Sb Se Sb Se Se Se Se Sb Se Sb Sb Se Sb Se Se Se Se Sb Se Sb Sb Se Sb Se Se Se Se Sb Se Sb Sb Se Sb Se Se Se Se Sb Se Sb Sb Se Sb Se Se Se Se Sb Se Sb Sb Se Sb Se Se Se Se Sb Se Sb Sb Se Sb Se Se Se Se Sb Se Sb Sb Se Sb Se Se", "substrate_atoms": 140, "positions_from_the_learned_potential_A": [[-10.34, 10.27, 6.97], [-8.27, 11.53, 7.09], [-10.34, 13.65, 7.42], [-10.34, 7.93, 7.54], [-8.27, 9.06, 8.44], [-8.27, 11.89, 9.6], [-10.34, 13.14, 10.32], [-10.34, 7.47, 10.56], [-8.27, 9.62, 10.85], [-10.33, 10.85, 11.51], [-10.33, 13.56, 12.8], [-10.33, 6.96, 13.51], [-8.27, 9.11, 13.75], [-10.33, 11.26, 13.99], [-8.27, 12.49, 14.69], [-10.33, 7.37, 15.99], [-8.27, 8.6, 16.7], [-10.33, 10.75, 16.93], [-8.27, 12.9, 17.17], [-10.33, 14.13, 17.88], [-8.27, 9.0, 19.17], [-10.33, 10.24, 19.88], [-8.27, 12.38, 20.12], [-10.33, 14.53, 20.35], [-10.33, 7.94, 21.06], [-10.33, 10.64, 22.35], [-8.27, 11.87, 23.04], [-10.34, 14.02, 23.33], [-10.33, 8.34, 23.54], [-8.28, 9.58, 24.29], [-8.32, 12.39, 25.5], [-10.37, 13.54, 26.26], [-10.41, 7.82, 26.59], [-8.28, 9.96, 26.78], [-10.35, 11.3, 27.28], [-6.2, 10.27, 6.97], [-6.21, 3.7, 7.09], [-8.28, 5.82, 7.42], [-6.21, 7.93, 7.54], [-4.14, 9.06, 8.44], [-6.2, 4.06, 9.6], [-8.27, 5.31, 10.32], [-6.2, 7.47, 10.56], [-4.14, 9.62, 10.85], [-6.2, 10.85, 11.51], [-8.27, 5.73, 12.8], [-6.2, 6.96, 13.51], [-4.13, 9.11, 13.75], [-6.2, 11.26, 13.99], [-6.2, 4.66, 14.69], [-6.2, 7.37, 15.99], [-4.13, 8.6, 16.7], [-6.2, 10.75, 16.93], [-6.2, 5.07, 17.17], [-8.27, 6.3, 17.88], [-4.13, 9.0, 19.17], [-6.2, 10.24, 19.88], [-6.2, 4.56, 20.12], [-8.27, 6.7, 20.35], [-6.2, 7.94, 21.06], [-6.2, 10.64, 22.35], [-6.21, 4.06, 23.01], [-8.27, 6.19, 23.35], [-6.2, 8.35, 23.53], [-4.13, 9.61, 24.27], [-6.18, 4.54, 25.47], [-8.28, 5.7, 26.38], [-6.17, 7.84, 26.5], [-4.11, 10.0, 26.74], [-6.2, 11.18, 26.94], [-0.0, 2.44, 6.97], [-12.41, 11.53, 7.09], [-0.01, 5.82, 7.42], [-0.01, 0.1, 7.54], [-12.41, 9.06, 8.44], [-12.4, 11.89, 9.6], [-0.0, 5.31, 10.32], [-12.4, 15.3, 10.56], [-12.4, 9.62, 10.85], [0.0, 3.03, 11.51], [-0.0, 5.73, 12.8], [-12.4, 14.79, 13.51], [-12.4, 9.11, 13.75], [-0.0, 3.43, 13.99], [-12.4, 12.49, 14.69], [-12.4, 15.2, 15.99], [-12.4, 8.6, 16.7], [0.0, 2.92, 16.93], [-12.4, 12.9, 17.17], [0.0, 6.3, 17.88], [-12.4, 9.0, 19.17], [0.0, 2.41, 19.88], [-12.4, 12.38, 20.12], [-0.0, 6.7, 20.35], [0.0, 0.11, 21.06], [-0.0, 2.81, 22.35], [-12.4, 11.89, 22.97], [0.01, 6.21, 23.29], [0.02, 0.52, 23.52], [-12.39, 9.61, 24.24], [-12.41, 12.34, 25.44], [0.01, 5.77, 26.18], [0.01, 0.04, 26.6], [-12.38, 10.02, 26.68], [0.02, 3.47, 27.09], [-4.14, 2.44, 6.97], [-2.07, 3.7, 7.09], [-4.14, 5.82, 7.42], [-2.08, 7.93, 7.54], [-2.07, 1.23, 8.44], [-2.07, 4.06, 9.6], [-4.14, 5.31, 10.32], [-2.07, 7.47, 10.56], [-2.07, 1.79, 10.85], [-4.13, 3.03, 11.51], [-4.13, 5.73, 12.8], [-2.07, 6.96, 13.51], [-2.07, 1.28, 13.75], [-4.13, 3.43, 13.99], [-2.07, 4.66, 14.69], [-2.07, 7.37, 15.99], [0.0, 8.6, 16.7], [-4.13, 2.92, 16.93], [-2.07, 5.07, 17.17], [-4.13, 6.3, 17.88], [-2.07, 1.18, 19.17], [-4.13, 2.41, 19.88], [-2.07, 4.56, 20.12], [-4.13, 6.7, 20.35], [-2.07, 7.94, 21.06], [-4.13, 2.81, 22.35], [-2.07, 4.08, 22.97], [-4.13, 6.2, 23.31], [-2.07, 8.37, 23.51], [-2.04, 1.78, 24.2], [-2.06, 4.55, 25.44], [-4.14, 5.75, 26.23], [-2.02, 7.84, 26.48], [-2.03, 2.19, 26.61], [-4.07, 3.46, 27.12], [-12.34, 7.71, 54.47], [-0.34, 2.63, 53.19], [-12.28, 9.8, 52.82], [-3.64, 3.42, 52.93], [-3.68, 9.72, 52.39], [-1.58, 0.87, 51.38], [-7.46, 4.42, 51.34], [-7.92, 10.82, 50.73], [-13.75, 8.08, 50.39], [-9.08, 13.22, 49.94], [-3.16, 9.57, 49.82], [-1.66, 2.97, 49.19], [-6.44, 4.16, 48.99], [-6.91, 10.56, 48.35], [-13.74, 10.21, 48.33], [-8.51, 13.05, 47.31], [-11.76, 7.62, 47.14], [-0.92, 9.03, 46.86], [-0.42, 0.55, 46.5], [-3.87, 9.78, 46.22], [-2.47, 3.17, 45.07], [-7.99, 4.57, 44.79], [-5.43, 3.92, 44.43], [-9.04, 13.15, 44.15], [-12.28, 7.73, 43.98], [-7.08, 10.56, 42.95], [0.57, 2.38, 42.94], [0.09, 8.76, 42.34], [-4.71, 9.98, 42.07], [-3.14, 3.35, 41.53], [-11.74, 7.58, 41.35], [-7.09, 12.69, 40.8], [-12.91, 9.99, 40.54], [-0.99, 0.72, 39.94], [-6.79, 4.28, 39.92], [-2.6, 3.2, 38.9], [-2.74, 9.52, 38.73], [-8.43, 10.93, 38.44], [-5.87, 10.28, 38.08], [-12.42, 7.77, 37.8], [-7.92, 12.89, 36.65], [-0.0, 2.55, 36.37], [-11.91, 9.73, 36.01], [-3.12, 3.31, 35.74], [-3.27, 9.62, 35.57], [-1.16, 0.71, 34.54], [-7.15, 4.39, 34.38], [-7.5, 10.78, 33.68], [-13.29, 7.93, 33.51], [-8.73, 13.21, 32.69], [-2.86, 9.54, 32.87], [-1.15, 2.84, 32.48], [-6.07, 4.14, 32.02], [-6.47, 10.52, 31.29], [-13.48, 10.14, 31.08], [-8.05, 13.06, 30.16], [-11.18, 7.61, 29.52], [-0.82, 8.97, 30.62], [-0.39, 0.46, 29.63], [-3.83, 3.55, 29.6], [-11.3, 11.62, 54.47], [0.69, 6.54, 53.19], [-11.25, 13.71, 52.82], [-2.61, 7.34, 52.93], [-4.71, 5.8, 52.39], [-0.54, 4.78, 51.38], [-6.42, 8.33, 51.34], [-8.95, 6.91, 50.73], [-12.71, 12.0, 50.39], [-10.12, 9.31, 49.94], [-4.19, 5.66, 49.82], [-0.62, 6.89, 49.19], [-5.41, 8.07, 48.99], [-7.94, 6.65, 48.35], [-12.71, 14.12, 48.33], [-9.55, 9.13, 47.31], [-10.73, 11.54, 47.14], [-1.95, 5.12, 46.86], [0.61, 4.46, 46.5], [-4.9, 5.87, 46.22], [-1.44, 7.08, 45.07], [-6.95, 8.48, 44.79], [-4.39, 7.83, 44.43], [-10.07, 9.24, 44.15], [-11.25, 11.64, 43.98], [-8.11, 6.64, 42.95], [1.61, 6.3, 42.94], [-0.94, 4.85, 42.34], [-5.75, 6.07, 42.07], [-2.11, 7.26, 41.53], [-10.71, 11.5, 41.35], [-8.12, 8.78, 40.8], [-11.88, 13.9, 40.54], [0.04, 4.63, 39.94], [-5.75, 8.19, 39.92], [-1.56, 7.11, 38.9], [-3.78, 5.6, 38.73], [-9.47, 7.01, 38.44], [-6.91, 6.36, 38.08], [-11.39, 11.68, 37.8], [-8.95, 8.98, 36.65], [1.03, 6.46, 36.37], [-10.87, 13.65, 36.01], [-2.09, 7.22, 35.74], [-4.3, 5.71, 35.57], [-0.13, 4.63, 34.54], [-6.13, 8.32, 34.34], [-8.6, 6.89, 33.64], [-12.25, 11.89, 33.55], [-9.78, 9.27, 32.78], [-3.89, 5.66, 32.9], [-0.13, 6.74, 32.5], [-5.03, 8.05, 31.99], [-7.55, 6.6, 31.25], [-12.19, 14.03, 31.68], [-9.1, 9.17, 30.22], [-10.33, 11.54, 29.81], [-1.86, 5.09, 30.59], [0.48, 4.37, 29.45], [-2.53, 7.41, 29.32]], "relaxed_positions_A": [[-10.34, 10.27, 6.97], [-8.27, 11.53, 7.09], [-10.34, 13.65, 7.42], [-10.34, 7.93, 7.54], [-8.27, 9.06, 8.44], [-8.27, 11.89, 9.6], [-10.34, 13.14, 10.32], [-10.34, 7.47, 10.56], [-8.27, 9.62, 10.85], [-10.33, 10.85, 11.51], [-10.33, 13.56, 12.8], [-10.33, 6.96, 13.51], [-8.27, 9.11, 13.75], [-10.33, 11.26, 13.99], [-8.27, 12.49, 14.69], [-10.33, 7.37, 15.99], [-8.27, 8.6, 16.7], [-10.33, 10.75, 16.93], [-8.27, 12.9, 17.17], [-10.33, 14.13, 17.88], [-8.27, 9.0, 19.17], [-10.33, 10.24, 19.88], [-8.27, 12.38, 20.12], [-10.33, 14.53, 20.35], [-10.33, 7.94, 21.06], [-10.33, 10.64, 22.35], [-8.27, 11.84, 23.1], [-10.34, 14.02, 23.33], [-10.33, 8.34, 23.55], [-8.28, 9.56, 24.31], [-8.31, 12.43, 25.53], [-10.38, 13.56, 26.31], [-10.41, 7.83, 26.53], [-8.28, 9.92, 26.85], [-10.36, 11.28, 27.23], [-6.2, 10.27, 6.97], [-6.21, 3.7, 7.09], [-8.28, 5.82, 7.42], [-6.21, 7.93, 7.54], [-4.14, 9.06, 8.44], [-6.2, 4.06, 9.6], [-8.27, 5.31, 10.32], [-6.2, 7.47, 10.56], [-4.14, 9.62, 10.85], [-6.2, 10.85, 11.51], [-8.27, 5.73, 12.8], [-6.2, 6.96, 13.51], [-4.13, 9.11, 13.75], [-6.2, 11.26, 13.99], [-6.2, 4.66, 14.69], [-6.2, 7.37, 15.99], [-4.13, 8.6, 16.7], [-6.2, 10.75, 16.93], [-6.2, 5.07, 17.17], [-8.27, 6.3, 17.88], [-4.13, 9.0, 19.17], [-6.2, 10.24, 19.88], [-6.2, 4.56, 20.12], [-8.27, 6.7, 20.35], [-6.2, 7.94, 21.06], [-6.2, 10.64, 22.35], [-6.22, 4.04, 23.06], [-8.28, 6.19, 23.34], [-6.21, 8.35, 23.55], [-4.14, 9.59, 24.29], [-6.2, 4.56, 25.51], [-8.29, 5.71, 26.44], [-6.18, 7.84, 26.47], [-4.12, 9.96, 26.78], [-6.2, 11.18, 26.97], [-0.0, 2.44, 6.97], [-12.41, 11.53, 7.09], [-0.01, 5.82, 7.42], [-0.01, 0.1, 7.54], [-12.41, 9.06, 8.44], [-12.4, 11.89, 9.6], [-0.0, 5.31, 10.32], [-12.4, 15.3, 10.56], [-12.4, 9.62, 10.85], [0.0, 3.03, 11.51], [0.0, 5.73, 12.8], [-12.4, 14.79, 13.51], [-12.4, 9.11, 13.75], [0.0, 3.43, 13.99], [-12.4, 12.49, 14.69], [-12.4, 15.2, 15.99], [-12.4, 8.6, 16.7], [0.0, 2.92, 16.93], [-12.4, 12.9, 17.17], [0.0, 6.3, 17.88], [-12.4, 9.0, 19.17], [0.0, 2.41, 19.88], [-12.4, 12.38, 20.12], [0.0, 6.7, 20.35], [0.0, 0.11, 21.06], [0.0, 2.81, 22.35], [-12.4, 11.87, 23.02], [0.01, 6.2, 23.29], [0.02, 0.52, 23.52], [-12.39, 9.6, 24.27], [-12.41, 12.37, 25.46], [-0.0, 5.76, 26.23], [-0.0, 0.04, 26.53], [-12.4, 10.0, 26.73], [0.0, 3.44, 27.05], [-4.14, 2.44, 6.97], [-2.07, 3.7, 7.09], [-4.14, 5.82, 7.42], [-2.08, 7.93, 7.54], [-2.07, 1.23, 8.44], [-2.07, 4.06, 9.6], [-4.14, 5.31, 10.32], [-2.07, 7.47, 10.56], [-2.07, 1.79, 10.85], [-4.13, 3.03, 11.51], [-4.13, 5.73, 12.8], [-2.07, 6.96, 13.51], [-2.07, 1.28, 13.75], [-4.13, 3.43, 13.99], [-2.07, 4.66, 14.69], [-2.07, 7.37, 15.99], [0.0, 8.6, 16.7], [-4.13, 2.92, 16.93], [-2.07, 5.07, 17.17], [-4.13, 6.3, 17.88], [-2.07, 1.18, 19.17], [-4.13, 2.41, 19.88], [-2.07, 4.56, 20.12], [-4.13, 6.7, 20.35], [-2.07, 7.94, 21.06], [-4.13, 2.81, 22.35], [-2.07, 4.06, 23.02], [-4.14, 6.19, 23.31], [-2.07, 8.36, 23.51], [-2.04, 1.76, 24.22], [-2.08, 4.58, 25.46], [-4.15, 5.75, 26.27], [-2.04, 7.85, 26.43], [-2.05, 2.16, 26.67], [-4.11, 3.44, 27.07], [-12.36, 7.71, 54.42], [-0.36, 2.63, 53.15], [-12.3, 9.8, 52.77], [-3.66, 3.43, 52.88], [-3.7, 9.72, 52.34], [-1.59, 0.87, 51.34], [-7.47, 4.42, 51.3], [-7.94, 10.83, 50.68], [-13.76, 8.09, 50.34], [-9.1, 13.22, 49.89], [-3.18, 9.58, 49.77], [-1.68, 2.98, 49.14], [-6.46, 4.16, 48.94], [-6.93, 10.57, 48.3], [-13.76, 10.21, 48.29], [-8.53, 13.05, 47.27], [-11.78, 7.63, 47.1], [-0.94, 9.04, 46.81], [-0.44, 0.56, 46.45], [-3.89, 9.79, 46.17], [-2.49, 3.17, 45.02], [-8.0, 4.57, 44.74], [-5.44, 3.93, 44.38], [-9.06, 13.16, 44.1], [-12.3, 7.73, 43.93], [-7.1, 10.56, 42.91], [0.55, 2.39, 42.89], [0.08, 8.77, 42.3], [-4.73, 9.99, 42.02], [-3.16, 3.35, 41.48], [-11.76, 7.59, 41.3], [-7.11, 12.7, 40.75], [-12.93, 9.99, 40.49], [-1.01, 0.72, 39.89], [-6.81, 4.28, 39.87], [-2.61, 3.2, 38.85], [-2.76, 9.52, 38.68], [-8.45, 10.93, 38.4], [-5.89, 10.28, 38.04], [-12.44, 7.77, 37.76], [-7.94, 12.9, 36.61], [-0.02, 2.55, 36.33], [-11.93, 9.74, 35.97], [-3.14, 3.31, 35.69], [-3.28, 9.63, 35.52], [-1.18, 0.72, 34.49], [-7.07, 4.36, 34.4], [-7.47, 10.76, 33.65], [-13.3, 7.94, 33.5], [-8.7, 13.2, 32.64], [-2.78, 9.51, 32.86], [-1.19, 2.85, 32.47], [-6.0, 4.11, 32.02], [-6.42, 10.5, 31.27], [-13.44, 10.19, 31.16], [-8.04, 13.06, 30.08], [-11.17, 7.62, 29.49], [-0.82, 9.01, 30.54], [-0.35, 0.49, 29.61], [-3.86, 3.6, 29.57], [-11.32, 11.63, 54.42], [0.67, 6.54, 53.15], [-11.27, 13.71, 52.77], [-2.63, 7.34, 52.88], [-4.73, 5.81, 52.34], [-0.56, 4.78, 51.34], [-6.44, 8.34, 51.3], [-8.97, 6.91, 50.68], [-12.73, 12.0, 50.34], [-10.14, 9.31, 49.89], [-4.21, 5.66, 49.77], [-0.64, 6.89, 49.14], [-5.43, 8.07, 48.94], [-7.96, 6.65, 48.3], [-12.72, 14.13, 48.29], [-9.57, 9.14, 47.27], [-10.75, 11.54, 47.1], [-1.97, 5.12, 46.81], [0.59, 4.47, 46.45], [-4.92, 5.87, 46.17], [-1.45, 7.09, 45.02], [-6.97, 8.48, 44.74], [-4.41, 7.84, 44.38], [-10.09, 9.24, 44.1], [-11.27, 11.65, 43.93], [-8.13, 6.65, 42.91], [1.59, 6.3, 42.89], [-0.96, 4.85, 42.3], [-5.76, 6.07, 42.02], [-2.13, 7.27, 41.48], [-10.73, 11.5, 41.3], [-8.14, 8.78, 40.75], [-11.9, 13.9, 40.49], [0.02, 4.64, 39.89], [-5.77, 8.19, 39.87], [-1.58, 7.12, 38.85], [-3.79, 5.61, 38.68], [-9.49, 7.02, 38.4], [-6.92, 6.37, 38.04], [-11.4, 11.69, 37.76], [-8.97, 8.98, 36.61], [1.01, 6.47, 36.33], [-10.89, 13.65, 35.97], [-2.1, 7.23, 35.69], [-4.32, 5.72, 35.52], [-0.15, 4.63, 34.49], [-6.07, 8.31, 34.33], [-8.61, 6.89, 33.58], [-12.27, 11.89, 33.53], [-9.73, 9.27, 32.74], [-3.83, 5.63, 32.89], [-0.16, 6.77, 32.47], [-4.98, 8.04, 31.97], [-7.5, 6.57, 31.24], [-12.26, 14.09, 31.53], [-9.05, 9.17, 30.11], [-10.31, 11.53, 29.8], [-1.85, 5.12, 30.54], [0.54, 4.4, 29.47], [-2.57, 7.42, 29.3]], "largest_force_eV_per_A": 0.034}, "notes_on_the_results": {"warnings": ["In r²SCAN's narrower gaps the two crystals' bands overlap, so charge that passes between them may make the offsets too small.", "The joined cell has rearranged, moving an atom of Se in Sb₂Se₃ by 2.4 Å, and another search could end elsewhere."]}, "run_times": ["structure search with the learned potential PET-MAD and D3 (260 atoms): 630 s on 16 vCPUs (AMD EPYC).", "r²SCAN+rVV10 potentials and edges of a bulk crystal in our DFT code, 2 runs (5 to 20 atoms): 8 to 27 s each on 16 vCPUs (AMD EPYC, Intel Xeon).", "HSE06 band edges of a bulk crystal in our DFT code, 2 runs (5 to 20 atoms): 12 to 43 s each on 16 vCPUs (AMD EPYC, Intel Xeon).", "r²SCAN+rVV10 relaxation of a slab in our DFT code, 3 runs (120 to 260 atoms): 283 to 2,865 s each on 16 vCPUs (Intel Xeon).", "r²SCAN+rVV10 single point of a slab in our DFT code (260 atoms): 765 s on 60 vCPUs (Intel Xeon).", "r²SCAN+rVV10 single point of a slab in our DFT code, 2 runs (120 to 140 atoms): 179 to 502 s each on 16 vCPUs (AMD EPYC, Intel Xeon)."]}